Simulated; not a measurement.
{"formula": "La6Pt13Al4", "space_group": "Im-3m", "property": "Bader charges", "method": {"name": "r²SCAN, with Bader's analysis of the density", "program": "our DFT code", "known_error": "In our tests on over 100 crystals, our DFT code's and VASP's mean charges of an element differed by 0.01 e in the median, and by about 0.3 e at most, in perchlorates, where our DFT code's match a calculation with all the electrons."}, "notes": ["Sites are numbered by element in the order of the structure's list, and are given only where an element's atoms differ by 0.05 e or more.", "A Bader charge is not an oxidation state: in a salt it's usually smaller, and in an alloy it also counts how the atoms share the space.", "Our own script averages the atoms' charges, and gives any maximum of the density on a bond between two like atoms of a non-metal or metalloid to those atoms.", "Electrons between the atoms, as in an electride, count as an atom's unless the density has a maximum there.", "The values leave out spin–orbit coupling."], "structure": {"cell": {"a": 9.737}, "sites": [["La", "12e", 0.3016, 0, 0], ["Pt", "2a", 0, 0, 0], ["Pt", "24h", 0, 0.3179, 0.3179], ["Al", "8c", 0.25, 0.25, 0.25]], "relaxed_in": "r²SCAN", "starting_structure": "a guess, made by putting other elements into another crystal's structure, and relaxing or resizing it with learned potentials"}, "values": {"mean_charges_e": {"La": 1.6, "Pt": -1.31, "Al": 1.86}, "charges_of_unlike_sites_e": {"Pt1": -1.78, "Pt2": -1.27}, "mean_basin_volumes_Å3": {"La": 19.8, "Pt": 24.0, "Al": 7.7}}, "ground_state": {"method": "r²SCAN", "program": "our DFT code", "energy_above_hull_meV_per_atom": 1, "magnetic_order": "none"}, "notes_on_the_results": {"notes": ["The remaining notes are on the crystal's structure and ground state.", "Spin–orbit coupling takes the ground state's density of states at the Fermi level from 0.36 to 0.27 per eV per atom."]}, "run_times": {"this_property": ["Our DFT code, r²SCAN single point with Bader charges (23 atoms, 6×6×6 k-mesh): 55 s on 4 vCPUs (AMD EPYC)."]}}